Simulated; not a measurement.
{"formula": "Ra3Y2O5Cl2", "space_group": "I4/mmm", "property": "effective masses", "method": {"name": "r²SCAN without spin–orbit coupling or phonons, as the bare bands' conductivity masses, averaged over each edge's carriers at 300 K", "program": "The DFT code and BoltzTraP2 26.3.1", "known_error": "In our tests against HSE06 with spin–orbit coupling, r²SCAN's mean masses were 8% off for the electrons of 12 semiconductors and 13% off for the holes of nine, which were mostly too light."}, "notes": ["A carrier's mass is the harmonic mean over directions.", "The distance to the next band is the least at one k-point, among the states within 0.1 eV of the edge.", "Values are capped at 50 mₑ. A heavier mass is only rough, and the interpolation's noise can make it far too light.", "Coordinates of k are in the reciprocal axes of the conventional cell.", "The remaining notes are on the crystal's structure and ground state.", "Nearly all the compounds of Ra from which the hull is built are copies of like elements' compounds, so a missing competing phase is likelier than usual.", "The gap in r²SCAN is typically 20 to 30% too narrow, by our tests."], "caution": "Some of these results are doubtful; see the notes after them.", "values": {"electron_mass_mₑ": 0.49, "electron_masses_by_direction_mₑ": {"in the ab plane": 0.44, "along c": 0.64}, "electron_density_of_states_mass_mₑ": 0.58, "effective_density_of_conduction_states_at_300_K_per_cm3": 1.1e+19, "conduction_bottom_at": "zone-boundary point k = (0, 0, 1)", "distance_to_the_next_conduction_band_eV": 0.08, "hole_mass_mₑ": 2.7, "hole_masses_by_direction_mₑ": {"in the ab plane": 1.8, "along c": "over 50"}, "hole_density_of_states_mass_mₑ": 6.7, "effective_density_of_valence_states_at_300_K_per_cm3": 4.4e+20, "valence_top_at": "zone-boundary point k = (0.5, 0.5, 0)", "distance_to_the_next_valence_band_eV": 0.0}, "structure": {"cell": {"a": 4.473, "c": 25.457}, "sites": [["Ra", "2a", 0, 0, 0], ["Ra", "4e", 0, 0, 0.1615], ["Y", "4e", 0, 0, 0.4163], ["O", "2b", 0, 0, 0.5], ["O", "8g", 0, 0.5, 0.0946], ["Cl", "4e", 0, 0, 0.2964]], "relaxed_in": "r²SCAN", "starting_structure": "a guess, made by putting other elements into another crystal's structure, with its cell estimated from like compounds, by learned potentials and a fit to DFT's volumes"}, "ground_state": {"method": "r²SCAN", "program": "dft", "energy_above_hull_meV_per_atom": 0, "magnetic_order": "none"}, "notes_on_the_results": {"notes": ["Holes, whose edge lies at the zone-boundary point k = (0.5, 0.5, 0): 1.79 mₑ in the ab plane and 1700 along c, with a harmonic mean of 2.68. Their density-of-states mass, with all bands and valleys, is 6.73 mₑ. At the edge's own wavevector, the next band lies 0.01 eV lower. Among the states within 0.1 eV of the edge, that vertical distance falls to zero.", "HSE06 puts the conduction bottom at Γ, so the electrons' masses may differ from these.", "HSE06 puts the valence top at zone-boundary point k = (0.5, 0.5, 0.5), so the holes' masses may differ from these."]}, "run_times": {"this_property": ["r²SCAN single point with band energies, 4 runs (12 atoms, 49 k-points): from 18 s (bands at 1 k-point) to 39 s (bands at 58 k-points) on 4 vCPUs (Intel Xeon), summing to 2.0 min.", "r²SCAN single point with band energies, 3 runs (12 atoms, 49 k-points): from 18 s (bands at 125 k-points) to 48 s (bands at 320 k-points) on 16 vCPUs (Intel Xeon), summing to 94 s.", "BoltzTraP2, band interpolation and Boltzmann transport (12 atoms, 7 bands, 256 irreducible k-points): 13 s on 4 vCPUs (AMD EPYC).", "Together these used 34 vCPU-minutes."]}}